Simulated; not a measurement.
{"material": "Fm-3m Ac(100) on Pm-3m PbTiO₃(100)", "family": "metals on semiconductors and insulators", "design": {"substrate": "PbTiO3 Pm-3m", "film": "Ac", "fit": 1}, "method": "One abrupt interface between two stoichiometric slabs in vacuum, at 0 K, with the film strained to the substrate. Indices are on the axes of each space group's standard setting. Each crystal was relaxed beforehand in r²SCAN+rVV10 in VASP. The learned potential PET-MAD ranked its faces and endings, and with D3 chose the arrangement, and but for magnetic metals and some other magnets set the film's thinning and inner displacements and each slab's far face, which DFT holds as they are. r²SCAN+rVV10 in our DFT code (PAW, 480 eV, dipole correction) relaxed up to 6 Å on each side of the interface, and the same atoms of each slab alone, for up to three pairs of endings. The values are those of the pair with the highest work of separation less the cost of its two cuts, which is the potential's less what the bare slabs gain in DFT. Band edges are those of the unstrained bulk crystals in HSE06, plus any spin–orbit shift from r²SCAN in VASP, lined up by the atoms' potentials in each slab's middle, and followed to the interface along any field there.", "check_against_measurements": {"summary": "The barriers were compared with published measurements on 249 pairs, whatever face was measured and with a pair's two barriers related by its measured gap, and were 0.45 eV off for electrons and 0.53 for holes (root mean square), with the largest misses on wide gaps. Their differences between two substrates under one metal beat predicting none, though for electrons only narrowly without the gaps of over 5 eV, but those between two metals on one substrate didn't: they were 0.44 eV off against 0.38, though 70% of those measured at 0.2 eV or more had the right sign. The works were compared with those of 62 pairs, mostly from liquid drops on ceramics or glass and then raised by 28% (the median by which the solid metals' calculated surface energies exceed their liquids' measured surface tensions), and were 0.76 J/m² too high on average, most of all on nitrides, SiC and diamond, and their differences were worse than predicting none (1.04 against 0.54 J/m²). The dipole is unchecked. Where two metals' barriers were calculated to differ by 0.65 eV or more, the measured difference was typically a third of that, so a ranking of metals is the calculation's, and may not hold in real contacts. The 25 electron barriers that were calculated at 0.6 eV or less, with 1.5 eV or more for holes, were 0.5 eV too low on average. About a fifth of the library was added after this comparison: most of its magnets, ordered alloys and semimetals, every crystal of over 24 atoms, and those with Pr, Nd or a noble gas. Eleven electron barriers with those metals, seven of them Cr's, were then 0.77 eV off, or 0.43 without Cr on BN, which was 2.2 eV too low. Three more were stopped unfinished.", "properties": {"electron barrier": {"bar": "missed, with an error in a change of substrate of 0.63 eV, against a bar of 0.40 and 1.31 for predicting no change", "least_change_taken_as_resolved": "0.65 eV"}, "hole barrier": {"bar": "missed, with an error in a change of substrate of 0.80 eV, against a bar of 0.40 and 1.71 for predicting no change", "least_change_taken_as_resolved": "0.8 eV"}}, "failed": {"a barrier's change between two metals on one substrate": "an error of 0.44 eV, against a bar of 0.40 and 0.38 for predicting no change", "work of separation": "an error in a change of 1.04 J/m², against a bar of 0.45 and 0.54 for predicting no change"}}, "known_limit": "Against measurements of liquid metals on crystals with a gap, this method's works of separation did worse than predicting no change. They are those of ideal, clean faces, and can be many times the measured ones, above all on diamond, SiC and nitrides.", "warnings": ["Nothing tests how far the two crystals would react in time, or whether this interface could be grown. Other faces, endings or oxygen contents can give very different values."], "caution": "Some of these results are doubtful; see the notes after them.", "substrate": {"formula": "PbTiO3", "space_group": "Pm-3m", "lattice_lengths_A": [3.93, 3.93, 3.93], "face": "(100)", "cells_in_the_ending": 1, "outer_planes_before_relaxing": "TiO₂, PbO at 2.0 Å", "on_the_relaxed_bare_face": "each element's outermost atom lies at a depth of 0.0 Å for O, 0.1 Å for Ti and 1.8 Å for Pb", "hse06_gap_eV": 2.71, "r2scan_rvv10_gap_without_spin_orbit_coupling_eV": 1.91, "spin_orbit_coupling_included": true, "bare_ionisation_energy_eV": 6.32, "bare_electron_affinity_eV": 3.61}, "film": {"formula": "Ac", "space_group": "Fm-3m", "lattice_lengths_A": [5.657, 5.657, 5.657], "face": "(100)", "cells_in_the_ending": 1, "outer_planes_before_relaxing": "Ac, Ac at 2.8 Å", "note": "The lattice lengths are the unstrained crystal's, and the bare levels the strained film's.", "bare_work_function_eV": 2.71}, "fit": "1 cell of Ac(100) on 1 of PbTiO₃(100), with [01-1] along [010], in 15.4 Å² and 30 atoms; the film is strained by −1.8% and −1.8% in the plane and +3.2% along its normal", "values": {"electron_barrier_eV": -0.04, "hole_barrier_eV": 2.74, "work_of_separation_J_per_m2": 3.19, "shortest_distance_across_A": 2.58, "interface_dipole_eV": -0.86}, "standard_errors": {"electron_barrier_eV": 0.2, "hole_barrier_eV": 0.2, "interface_dipole_eV": 0.2}, "definitions": {"electron_barrier_eV": "The substrate's conduction edge less the Fermi level.", "hole_barrier_eV": "The Fermi level less the substrate's valence edge.", "work_of_separation_J_per_m2": "The energy to part the interface into two relaxed slabs, with the film still strained.", "shortest_distance_across_A": "The shortest distance between an atom of the substrate and one of the film.", "interface_dipole_eV": "How far joining raises the film's levels against the substrate's, from where a common vacuum level puts them.", "standard_errors": "Rough allowances for tied endings, a field in a slab, charge in r²SCAN's bands or a semimetal's gap on the k-mesh. They aren't statistical, and leave out the method's own error."}, "search": ["the learned potential PET-MAD, with D3's dispersion, relaxed 32 placings of 2 pairs of endings, and has a work of separation of 3.21 J/m² for this one", "PbTiO₃ ends, before relaxing and in one cell of its face, in TiO₂, PbO at 2.0 Å"], "other_endings": [], "bonding": "shortest distance across 2.58 Å (Ac–O, the film's atom first); contacts within 1.17 times their covalent radii and 0.7 Å of both atoms' shortest: Ac–O 25.9 per nm² at 2.58 Å", "structure": {"cell_A": [[3.93, 0.0, 0.0], [0.0, 3.93, 0.0], [0.0, 0.0, 44.8]], "symbols": "Pb O Ti O O Pb O Ti O O Pb O Ti O O Pb O Ti O O Pb O Ti O O Ac Ac Ac Ac Ac", "substrate_atoms": 25, "positions_from_the_learned_potential_A": [[0.44, 0.05, 6.91], [1.83, 1.96, 6.89], [2.09, 1.99, 8.77], [3.89, 1.93, 8.82], [1.84, 3.92, 8.78], [0.21, 0.03, 10.82], [1.88, 1.95, 10.79], [1.96, 1.96, 12.75], [0.0, 1.96, 12.75], [1.96, 0.0, 12.75], [0.0, 0.0, 14.72], [1.96, 1.96, 14.72], [1.96, 1.96, 16.68], [0.0, 1.96, 16.68], [1.96, 0.0, 16.68], [0.0, 0.0, 18.65], [1.96, 1.96, 18.65], [1.96, 1.96, 20.56], [0.0, 1.96, 20.69], [1.97, 3.93, 20.69], [3.93, 0.0, 22.39], [1.97, 1.96, 22.65], [1.97, 1.96, 24.49], [0.01, 1.96, 24.84], [1.97, 3.93, 24.85], [0.02, 3.9, 37.91], [1.99, 1.93, 35.27], [0.03, 3.89, 32.55], [1.99, 1.94, 29.82], [0.01, 3.92, 26.52]], "relaxed_positions_A": [[0.44, 0.05, 6.91], [1.83, 1.96, 6.89], [2.09, 1.99, 8.77], [3.89, 1.93, 8.82], [1.84, 3.92, 8.78], [0.21, 0.03, 10.82], [1.88, 1.95, 10.79], [1.96, 1.96, 12.75], [0.0, 1.96, 12.75], [1.96, 0.0, 12.75], [0.0, 0.0, 14.72], [1.96, 1.96, 14.72], [1.96, 1.96, 16.68], [0.0, 1.96, 16.68], [1.96, 0.0, 16.68], [0.0, 0.0, 18.65], [1.96, 1.96, 18.65], [1.97, 1.96, 20.58], [0.0, 1.96, 20.72], [1.97, 3.93, 20.72], [3.93, -0.0, 22.37], [1.97, 1.96, 22.7], [1.97, 1.96, 24.55], [0.0, 1.96, 24.91], [1.97, 3.93, 24.91], [0.01, 3.93, 37.84], [1.98, 1.96, 35.2], [0.01, 3.92, 32.48], [1.98, 1.95, 29.8], [0.0, 3.93, 26.59]], "largest_force_eV_per_A": 0.016}, "notes_on_the_results": {"warnings": ["The Fermi level has reached r²SCAN's own conduction band, whose carriers hold it back, so the barriers are less sure. The edges are read just behind the relaxed atoms.", "A negative barrier's size isn't reliable, since the edges were corrected after the charge had settled, and the k-mesh misses the band's extremum. It means that there is little or no barrier, and that the other is about the gap."]}, "run_times": ["structure search with the learned potential PET-MAD and D3 (30 atoms): 159 s on 16 vCPUs (AMD EPYC).", "r²SCAN+rVV10 potentials and edges of a bulk crystal in our DFT code (5 atoms): 7 s on 16 vCPUs (AMD EPYC).", "HSE06 band edges of a bulk crystal in our DFT code (5 atoms): 5 s on 16 vCPUs (AMD EPYC).", "r²SCAN+rVV10 relaxation of a slab in our DFT code, 2 runs (5 to 30 atoms): 35 to 286 s each on 16 vCPUs (Intel Xeon).", "r²SCAN+rVV10 single point of a slab in our DFT code, 2 runs (5 to 30 atoms): 19 to 179 s each on 16 vCPUs (Intel Xeon).", "r²SCAN+rVV10 relaxation of a slab in our DFT code (25 atoms): 33 s on 16 vCPUs (Intel Xeon).", "r²SCAN+rVV10 single point of a slab in our DFT code (25 atoms): 34 s on 16 vCPUs (Intel Xeon)."]}